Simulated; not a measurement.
{"title": "Diffusion of P through Ni₂Si, as an interstitial", "series": ["Light impurities in Ni₂Si, between the sites", "P in silicides, between the sites"], "method": "Plane-wave PAW DFT in VASP 6.6.1, in a neutral periodic cell of the ideal crystal, of fixed size, with no spin–orbit coupling. The supercells have no spin, though PBEsol tested the guest's main structures for a moment. The learned potentials PET-OMat-S 1.0 and PET-MAD-S 1.6 proposed structures and shaped the optimiser's steps, and give none of the values. r²SCAN relaxed them with quicker settings: a coarse 2×2×2 k-mesh, a smearing of 0.2 eV, a cutoff of 400 eV, and softer PAW datasets, some with fewer semicore shells. Those also gave the guest's force constants, by central differences with the host held still. Its final energies are single points at 500 eV, with the recommended or harder datasets, on a 6×6×5 mesh in the coarse mesh's density (Harris's energy), extrapolated from a smearing of 0.1 eV to none. For those each structure was given any symmetry that it had within 0.1 Å, and stretched to those datasets' lattice, which was relaxed at 800 eV. r²SCAN+rVV10, PBEsol and RPBE gave single points at those structures on the coarse mesh, stretched to each one's own lattice (for r²SCAN+rVV10 only to first order, by the pressure), and take r²SCAN's correction for the mesh and its force constants. Each relaxed its own gases and elements.", "search": "Between them the potentials found 29 forms and tried 168 paths. r²SCAN's runs on those that could matter numbered 77 for single points, 6 for relaxations and 12 for searches for saddles. Each new saddle that converged was followed down to its ends. Twenty random cases were searched again, harder and from another seed but with the same potentials. They gave no path that was over 0.02 eV (1%) lower. The guest may push out a host atom that stays near, but the crystal has no other defect. In a real film, grain boundaries are often much faster than the lattice.", "definitions": "A migration barrier is the highest saddle of the lowest path found on which the guest can travel without end in those directions, over its lowest form. Directions are on the conventional cell's three axes. The diffusivity is a lone interstitial's, from harmonic transition-state theory for each hop found, summed over the crystal's network of them. It counts only the guest's own vibrations, and leaves out the host's, tunnelling, recrossing, expansion, melting and changes of phase. The theory fails where a barrier is under a few kT, and an error of 0.1 eV is 0.75 decades at 400 °C. The activation energy and D₀ are those of the tangent to ln D against 1/kT. The permeability is the interstitials' steady flux times a film's thickness, with 1 bar of each named gas on one side and no guest on the other. It assumes a dilute solution, surfaces in equilibrium with the gases, and that no compound of the guest forms, so under a reactive gas it's only a coefficient, to be scaled down to the guest's real activity. A relaxation volume is the defect's swelling of the crystal at a fixed shape: the rise in the cell's pressure times its volume, over the bulk modulus for an even scaling of the perfect crystal. A free crystal's can differ much where the crystal is anisotropic or its atoms shift under pressure, and a small one even in sign. The strain energy is roughly what the even swelling would release, and hasn't been taken off.", "known_errors": "We found no sound measurement for this sort of guest and host, so these values are unchecked. In tests, a still finer mesh moved barriers by up to 0.04 eV (3%) in eight cases, harder datasets at 600 eV by up to 0.01 eV (1%) in six, and a self-consistent density by as much in five. The fine mesh's own correction can be 0.2 eV (about 10%), so the path that the coarse one chose may not be quite the lowest. The cell's size wasn't tested. Relaxation volumes come from the coarse mesh, and were up to 12% off for five interstitials, and probably about 20% for copper's vacancy, though one doubtful test gave 50%. A hop that seemed to lie well under the highest had only one single point, which can miss its top.", "doubts": ["Some of these results are doubtful; see the notes after them."], "host": {"name": "Ni₂Si", "structure": "Co₂Si type", "space_group": "Pnma (62)", "r²SCAN lattice constants, Å": [4.942, 3.697, 7.008], "r²SCAN bulk modulus, under a uniform stretch with no relaxation, GPa": 226, "supercell": "96 sites, about 10 Å or more from their images", "formation energy, eV per atom": {"r²SCAN": -0.54, "r²SCAN+rVV10": -0.55, "PBEsol": -0.63, "RPBE": -0.52}, "r²SCAN mean Bader charges, e": {"Ni": -0.29, "Si": 0.57}}, "traps": "In r²SCAN, the Ni vacancy binds this guest by 2.44 eV. That vacancy isn't a plain one: with the guest a host atom takes another element's site. In r²SCAN, the Si vacancy binds this guest by 4.98 eV. With vacancies in equilibrium, r²SCAN has at most about 10^-22 of the guests as interstitials at 400 °C. So a measured diffusivity would be that much lower, unless the guest moves faster with vacancies, which wasn't calculated. Such traps lower the effective diffusivity, but not the steady permeation by interstitials.", "values": {"migration barrier along [0 1 0], eV": {"static": {"r²SCAN": 0.85, "r²SCAN+rVV10": 0.89, "PBEsol": 0.9, "RPBE": 0.62}, "with zero-point energies": {"r²SCAN": 0.83, "r²SCAN+rVV10": 0.87, "PBEsol": 0.88, "RPBE": 0.6}}, "migration barrier in all three dimensions, eV": {"static": {"r²SCAN": 1.02, "r²SCAN+rVV10": 1.07, "PBEsol": 1.08, "RPBE": 0.73}, "with zero-point energies": {"r²SCAN": 1.01, "r²SCAN+rVV10": 1.06, "PBEsol": 1.06, "RPBE": 0.71}}, "agreement": "r²SCAN, r²SCAN+rVV10, PBEsol and RPBE put the lowest static barrier from 0.62 to 0.90 eV, a spread of 33% of r²SCAN's value.", "diffusivity in the fastest direction": {"direction, in r²SCAN at 400 °C": "along [0 1 0]", "log₁₀ D, with D in m²/s": {"100 °C": {"r²SCAN": -17.6, "r²SCAN+rVV10": -18.2, "PBEsol": -18.3, "RPBE": -14.4}, "400 °C": {"r²SCAN": -12.5, "r²SCAN+rVV10": -12.8, "PBEsol": -12.9, "RPBE": -10.6}, "800 °C": {"r²SCAN": -10.1, "r²SCAN+rVV10": -10.3, "PBEsol": -10.3, "RPBE": -8.9}}, "activation energy at 400 °C, eV": {"r²SCAN": 0.86, "r²SCAN+rVV10": 0.9, "PBEsol": 0.92, "RPBE": 0.63}, "log₁₀ D₀ at 400 °C, with D₀ in m²/s": {"r²SCAN": -6.1, "r²SCAN+rVV10": -6.1, "PBEsol": -6.0, "RPBE": -5.9}}, "diffusivity in the slowest direction": {"direction, in r²SCAN at 400 °C": "along [1 0 0]", "log₁₀ D, with D in m²/s": {"100 °C": {"r²SCAN": -20.1, "r²SCAN+rVV10": -20.8, "PBEsol": -20.7, "RPBE": -16.1}, "400 °C": {"r²SCAN": -14.1, "r²SCAN+rVV10": -14.5, "PBEsol": -14.4, "RPBE": -11.9}, "800 °C": {"r²SCAN": -11.4, "r²SCAN+rVV10": -11.6, "PBEsol": -11.5, "RPBE": -10.0}}, "activation energy at 400 °C, eV": {"r²SCAN": 0.99, "r²SCAN+rVV10": 1.04, "PBEsol": 1.03, "RPBE": 0.69}, "log₁₀ D₀ at 400 °C, with D₀ in m²/s": {"r²SCAN": -6.7, "r²SCAN+rVV10": -6.7, "PBEsol": -6.6, "RPBE": -6.7}}, "log₁₀ of the permeability in the fastest direction, in atoms m⁻¹ s⁻¹": {"under P₂": {"100 °C": {"r²SCAN": -26.0, "r²SCAN+rVV10": -24.7, "PBEsol": -21.8, "RPBE": -24.1}, "400 °C": {"r²SCAN": -6.6, "r²SCAN+rVV10": -5.9, "PBEsol": -4.3, "RPBE": -5.5}, "800 °C": {"r²SCAN": 2.5, "r²SCAN+rVV10": 2.9, "PBEsol": 4.0, "RPBE": 3.2}}, "under PH₃ and H₂": {"100 °C": {"r²SCAN": -32.3, "r²SCAN+rVV10": -31.0, "PBEsol": -29.5, "RPBE": -28.3}, "400 °C": {"r²SCAN": -7.7, "r²SCAN+rVV10": -7.0, "PBEsol": -6.1, "RPBE": -5.4}, "800 °C": {"r²SCAN": 3.9, "r²SCAN+rVV10": 4.4, "PBEsol": 4.9, "RPBE": 5.4}}}}, "the lowest form, in r²SCAN": {"form": "The guest is on a site of Si, 0.54 Å from its centre. Site with no atom of its own within 0.7 Å: Ni (2.9 Å from the guest). An atom of Ni (2.0 Å from the guest) lies off the sites, or shares one. An atom of Si (3.5 Å from the guest) lies off the sites, or shares one.", "guest's nearest atoms' distances, Å": {"Ni": [2.03, 2.11, 2.14, 2.24, 2.24, 2.35, 2.35, 2.5, 2.5]}, "guest's Bader charge, e": -0.27, "guest's Bader volume, Å³": 11.4, "quanta of the guest's vibrations, meV": [37, 49, 58], "relaxation volume, Å³": 16.6, "strain energy of the fixed cell, eV": 0.19, "atoms around the guest (x y z from it, Å)": "Ni -1.60 0.00 1.26; Ni -0.67 0.00 -2.00; Ni 2.00 0.00 0.76; Ni 0.85 1.82 -0.99; Ni 0.85 -1.82 -0.99; Ni 0.15 1.75 1.57; Ni 0.15 -1.75 1.57; Ni -1.68 1.82 -0.35; Ni -1.68 -1.82 -0.35; Si 2.23 0.00 -1.59; Si -2.96 0.00 -1.63; Ni 1.17 0.00 3.25"}, "the highest saddle for travel along [0 1 0], in r²SCAN": {"on a hop in which": "the guest moves 2.05 Å and an atom of Si moves 1.09 Å", "form": "The guest lies 1.15 Å from the nearest site, which is one of Ni. Site with no atom of its own within 0.7 Å: Ni (1.2 Å from the guest). An atom of Ni (2.0 Å from the guest) lies off the sites, or shares one.", "guest's nearest atoms' distances, Å": {"Ni": [2.0, 2.12, 2.13, 2.25, 2.37], "Si": [2.13, 2.42]}, "guest's Bader charge, e": -0.79, "guest's Bader volume, Å³": 13.0, "quanta of the guest's vibrations across the path, meV": [43, 64], "relaxation volume, Å³": 19.8, "strain energy of the fixed cell, eV": 0.27, "atoms around the guest (x y z from it, Å)": "Ni 0.50 1.11 -1.58; Ni 1.58 -1.02 0.98; Si -1.51 -1.22 0.87; Ni -0.45 0.95 1.85; Ni -1.18 -0.88 -1.70; Ni -2.19 0.91 -0.04; Si 1.71 -0.92 -1.44; Ni 0.29 -2.70 -0.67; Ni 2.73 0.90 -0.15; Si -0.98 2.80 0.57; Si 1.90 0.90 2.20; Ni 1.32 2.74 0.93; Ni -0.31 -2.85 1.83; Si -0.90 0.94 -3.20; Ni -1.28 2.76 -1.73"}, "the highest saddle for travel in all three dimensions, in r²SCAN": {"on a hop in which": "the guest moves 1.62 Å and an atom of Ni moves 1.05 Å", "form": "The guest lies 1.39 Å from the nearest site, which is one of Ni.", "guest's nearest atoms' distances, Å": {"Ni": [2.0, 2.03, 2.17, 2.25, 2.31], "Si": [2.1, 2.59]}, "guest's Bader charge, e": -0.68, "guest's Bader volume, Å³": 12.5, "quanta of the guest's vibrations across the path, meV": [53, 61], "relaxation volume, Å³": 21.4, "strain energy of the fixed cell, eV": 0.32, "atoms around the guest (x y z from it, Å)": "Ni 0.70 -1.88 0.08; Ni -1.44 0.69 -1.26; Si -0.37 0.74 1.93; Ni 1.35 0.66 -1.57; Ni 1.99 0.44 0.95; Ni 0.21 2.29 0.17; Si 0.16 -1.42 -2.15; Ni -1.49 -1.34 1.90; Si -2.46 -1.31 -0.30; Ni 0.90 -1.36 2.65; Ni -2.93 0.55 0.93; Si 2.87 -1.41 -0.14; Si -0.05 2.39 -2.17; Ni -0.41 0.43 -3.39; Si -2.43 2.45 -0.24; Si 2.56 2.35 -0.23; Ni -1.14 -3.20 -0.82"}, "path": {"about": "These hops can be repeated without end, with any steps between forms that differ by under 0.35 Å, which are taken to have no barrier and aren't listed. Energies here are r²SCAN's with the quicker settings, which can be 0.1 eV or more off, over form A, which is the lowest. A form with no energy wasn't fully relaxed in DFT, and its shape may be a learned potential's. A is in none of these hops, so the barrier includes their forms' height over it, and reaching them from A may cost more.", "forms": {"A": {"energy, eV": 0.0, "form": "The guest is on a site of Si, 0.54 Å from its centre. Site with no atom of its own within 0.7 Å: Ni (2.9 Å from the guest). An atom of Ni (2.0 Å from the guest) lies off the sites, or shares one. An atom of Si (3.5 Å from the guest) lies off the sites, or shares one.", "guest's nearest atoms' distances, Å": {"Ni": [2.03, 2.11, 2.14, 2.24, 2.24, 2.35, 2.35, 2.5, 2.5]}}, "B": {"energy, eV": 0.45, "form": "The guest lies 1.05 Å from the nearest site, which is one of Ni. Site with no atom of its own within 0.7 Å: Ni (1.1 Å from the guest). An atom of Ni (2.0 Å from the guest) lies off the sites, or shares one.", "guest's nearest atoms' distances, Å": {"Ni": [2.02, 2.07, 2.18, 2.18, 2.21], "Si": [2.4, 2.55, 2.55]}}, "C": {"energy, eV": 0.53, "form": "The guest lies 0.94 Å from the nearest site, which is one of Si. Site with no atom of its own within 0.7 Å: Si (0.9 Å from the guest). An atom of Si (2.1 Å from the guest) lies off the sites, or shares one.", "guest's nearest atoms' distances, Å": {"Ni": [2.1, 2.11, 2.16, 2.16, 2.42, 2.42], "Si": [2.11, 2.4]}}}, "hops": [{"from": "B", "to": "C", "in which": "the guest moves 2.05 Å and an atom of Si moves 1.09 Å", "top, eV": 0.9}, {"from": "C", "to": "B", "in which": "the guest moves 2.05 Å and an atom of Si moves 1.09 Å", "top, eV": 0.9}]}, "notes_on_the_results": {"doubts": ["In the lowest interstitial at least one of the host's atoms has left its own site, which may take a high barrier. The values assume that such an atom stays near, though it may go off altogether and leave the guest with a vacancy. By the quicker settings, the guest in the undisturbed crystal lies about 0.6 eV higher, and would have a higher solution energy, a stronger binding to vacancies and perhaps a lower barrier, by up to that much.", "The fixed cell holds 0.27 eV of strain with the highest saddle, and in a larger one its energy would probably be lower by half of that or more.", "The fixed cell holds 0.32 eV of strain with the highest saddle of a further direction, and in a larger one its energy would probably be lower by half of that or more."]}, "run_times": ["a perfect crystal, relaxed in r²SCAN in VASP, 4 runs (1 to 12 atoms): 64 to 1,853 s each on 32 vCPUs (AMD EPYC, Intel Xeon).", "a perfect crystal, relaxed in PBEsol in VASP, 3 runs (1 to 12 atoms): 35 to 659 s each on 32 vCPUs (AMD EPYC, Intel Xeon).", "a perfect crystal, relaxed in RPBE in VASP, 3 runs (1 to 12 atoms): 33 to 1,436 s each on 32 vCPUs (AMD EPYC, Intel Xeon).", "a perfect crystal, relaxed in r²SCAN+rVV10 in VASP, 3 runs (1 to 12 atoms): 77 to 718 s each on 32 vCPUs (AMD EPYC, Intel Xeon).", "a reference gas, relaxed in r²SCAN in VASP, with its vibrations, 3 runs (2 to 4 atoms): 186 to 377 s each on 16 vCPUs (AMD EPYC).", "a reference gas, relaxed in PBEsol in VASP, with its vibrations, 3 runs (2 to 4 atoms): 65 to 195 s each on 16 vCPUs (AMD EPYC, Intel Xeon).", "a reference gas, relaxed in RPBE in VASP, with its vibrations, 3 runs (2 to 4 atoms): 90 to 153 s each on 16 vCPUs (AMD EPYC).", "a reference gas, relaxed in r²SCAN+rVV10 in VASP, with its vibrations, 3 runs (2 to 4 atoms): 446 to 859 s each on 16 vCPUs (AMD EPYC).", "single points in r²SCAN and r²SCAN+rVV10 in VASP, with Bader charges by critic2, and r²SCAN's levels on the fine mesh, 8 runs (96 to 97 atoms): 3,126 to 6,854 s each on 32 vCPUs (AMD EPYC, Intel Xeon).", "a PBEsol single point in VASP, on the coarse mesh, 8 runs (96 to 97 atoms): 372 to 619 s each on 16 vCPUs (AMD EPYC, Intel Xeon).", "a RPBE single point in VASP, on the coarse mesh, 8 runs (96 to 97 atoms): 468 to 766 s each on 16 vCPUs (AMD EPYC, Intel Xeon).", "a search for forms and paths with the learned potential PET-OMat-S 1.0, which only proposes structures (97 atoms): 1,064 s on 8 vCPUs (AMD EPYC).", "a search for forms and paths with the learned potential PET-MAD-S 1.6, which only proposes structures (97 atoms): 1,257 s on 8 vCPUs (Intel Xeon).", "the choice of the next runs, with any further paths from the learned potential PET-OMat-S 1.0, 11 runs: 2 to 118 s each on 4 vCPUs (AMD EPYC, Intel Xeon).", "a r²SCAN single point in VASP, to screen a proposed structure, 77 runs (97 atoms): 392 to 1,582 s each on 16 vCPUs (AMD EPYC, Intel Xeon).", "a r²SCAN relaxation in VASP, with the guest's force constants, 6 runs (97 atoms): 1,218 to 1,922 s each on 32 vCPUs (AMD EPYC, Intel Xeon).", "a r²SCAN search for a saddle in VASP, with the guest's force constants and a descent to its ends, 11 runs (97 atoms): 1,882 to 6,539 s each on 32 vCPUs (AMD EPYC).", "a r²SCAN search for a saddle in VASP, from an elastic band, with the guest's force constants and a descent to its ends (97 atoms): 3,468 s on 32 vCPUs (AMD EPYC).", "PBEsol single points in VASP, with and without spin, 2 runs (97 atoms): 1,235 to 1,503 s each on 16 vCPUs (AMD EPYC, Intel Xeon)."]}